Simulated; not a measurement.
{"property": "how strain changes a point defect's energies", "host": "wurtzite GaN", "formula": "GaN", "defect": "Li on a site of Ga paired with an interstitial Li", "symbol": "Li_Ga–Li_i", "method": "Plane-wave PAW DFT, in a supercell of 300 sites with one k-point at Γ, Gaussian smearing of 0.01 eV and no symmetry, at 0 K and without vibrations, dispersion or spin–orbit coupling. Each charge starts from its own lowest site, structure and spin, which a search of many sites, rebonded shapes and random moves had found in r²SCAN and HSE06, without strain and with an older build. HSE06 relaxed the atoms to 0.005 eV/Å without strain, and to 0.01 at each strain of the series. DD-r²SCAN, r²SCAN and HSEsol each moved the atoms again, without strain. Each method has its own lattice and elastic constants, and its cutoff's middle is 510 eV in HSE06, 570 eV in DD-r²SCAN, 570 eV in r²SCAN and 570 eV in HSEsol. DD-r²SCAN is a dielectric-dependent global hybrid on r²SCAN, whose 18.4% of exact exchange is the inverse of r²SCAN's optical permittivity. G₀W₀ gives only the slope of the host's gap, on r²SCAN's orbitals and lattice and among 6×6×2 k-points, and warned that its gap or screening isn't converged. Each relaxed cell was searched for lower electronic states, with an open shell's net spin held. A strained one starts from the unstrained structure and magnetic order, so another form may come lower under strain. Dipoles come from the stress less the perfect supercell's, averaged over the defect's own symmetry. Charged formation energies have Kumagai and Oba's correction, with r²SCAN's static permittivity and its slope in the strain. Their dipoles take the band edge's own slope, in place of the program's estimated offset.", "known_error": "Against measurements, and as a share of their mean size, HSE06 missed the volumes of 12 dopants in Si, Ge, GaAs and diamond by 20% on average, the pressure shifts of 16 levels in Si, Ge, GaAs and InP by 19%, and the traceless dipoles of 6 defects in Si and diamond by 26%, with every clear sign right. Most of those levels' shifts are largely the band's own. No other host was checked, and so no oxide or nitride.", "definitions": "Strain and stress are positive in tension. The conventional cell's a lies along x and its b in the plane of x and y, and tensors are listed as xx, yy, zz, yz, xz and xy. The elastic dipole is minus the formation energy's slope in the strain, with the atoms' chemical potentials fixed. The relaxation volume is that energy's slope in the pressure, where 1 Å³ is 6.24 meV/GPa. It's the crystal's change of volume at a fixed number of sites. An atom's listed neighbours are only its nearest, and may leave out bonds that are over about a tenth longer. A charged defect's values depend on where its electrons go, and have the Fermi level tied to the valence band's top unless they name the conduction band. Where a strain splits either edge, dipoles and slopes take its mean, while the series takes the highest valence state and the lowest conduction one. Under biaxial strain the crystal is a film on the named plane with a free face, and under uniaxial stress a bar along the named direction with free sides, both by linear elasticity. Slopes are for the printed orientation under each equivalent plane or direction. The series takes at each sign the one that lowers the energy most, as if the defect could turn. Each charge is oriented and turned by itself, so the difference of two charges' printed slopes needn't be a level's. The values hold only for the printed form and its copies under the host's symmetry. Any form on an unlike site or along an unlike bond (basal instead of along c, or the reverse) wasn't strained, though it can lie close in energy and have slopes of the other sign.", "notes": ["r²SCAN has no value for the charge 0, since its spin was shared out differently."], "host_crystal": {"space_group": "P6_3mc", "a_b_c_Å": {"HSE06": [3.185, 3.185, 5.178], "DD-r²SCAN": [3.171, 3.171, 5.157], "r²SCAN": [3.184, 3.184, 5.184], "HSEsol": [3.162, 3.162, 5.143]}, "volume_per_atom_Å3": {"HSE06": 11.37, "DD-r²SCAN": 11.23, "r²SCAN": 11.38, "HSEsol": 11.13}, "bulk_modulus_GPa": {"HSE06": 199, "DD-r²SCAN": 209, "r²SCAN": 196, "HSEsol": 210}, "elastic_constants_in_HSE06_GPa": {"C11": 368, "C12": 134, "C13": 96, "C33": 402, "C44": 101, "C66": 117}, "band_gap_eV": {"HSE06": 3.22, "DD-r²SCAN": 3.81, "r²SCAN": 2.37, "HSEsol": 3.33}, "gap_under_pressure_meV_per_GPa": {"HSE06": 38.6, "DD-r²SCAN": 37.6, "r²SCAN": 35.7, "HSEsol": 36.7, "G₀W₀": 46.2}, "dipole_to_add_per_unit_charge_for_the_conduction_band_in_HSE06_eV": [5.9, 5.9, 11.2, 0.0, 0.0, 0.0]}, "states": [{"charge": 1, "net_spin_μB": 2, "structure_in_HSE06": {"point_group_within_0.04_Å": "m", "in_words": "One Li lies between the sites, with 4 N at 1.96 to 2.14 Å, 1 Li at 2.09 Å and 3 Ga at 2.48 to 2.50 Å. One Li lies between the sites, with 3 N at 1.96 to 2.04 Å, 1 Li at 2.09 Å, 2 Ga at 2.43 Å and 2 Ga at 2.63 Å. A site of Ga, which in the perfect crystal has 4 neighbours at a mean 1.95 Å, is empty, with 2 N at 1.95 Å and 2 N at 2.22 to 2.23 Å from its middle. The largest moments, in μB, are 0.68 on N and 0.68 on N.", "nearest_atoms_Å": ["Li -0.40 -0.23 -0.89", "Li 0.70 0.41 0.77", "N -0.27 1.68 -0.49", "N 1.32 -1.08 -0.49", "N -0.29 -0.17 2.36", "N -2.11 -1.22 -0.61", "N -0.31 -0.18 -3.03", "Ga 2.95 -0.20 0.07", "Ga 1.30 2.66 0.07", "Ga -1.95 -1.13 -2.60", "Ga 1.35 -1.12 -2.45", "Ga -0.29 1.73 -2.45", "Ga 1.36 -1.17 2.77", "Ga -0.33 1.76 2.77"]}, "Bader_charges_and_volumes_in_HSE06": "Li +0.86 e and 2.8 Å³; Li +0.86 e and 2.9 Å³; the perfect host's Ga +1.69 e and 9.1 Å³; the perfect host's N -1.69 e and 13.7 Å³", "elastic_dipole_eV": {"HSE06": [10.5, 10.8, 5.6, -0.4, -0.7, -0.3], "DD-r²SCAN": [11.1, 11.4, 5.8, -0.5, -0.8, -0.3], "r²SCAN": [7.9, 9.1, 3.3, 0.3, 0.5, -1.0], "HSEsol": [10.6, 11.1, 5.3, -0.4, -0.7, -0.4]}, "relaxation_volume_Å3": {"HSE06": 7.2, "DD-r²SCAN": 7.2, "r²SCAN": 5.5, "HSEsol": 6.9}, "relaxation_volume_with_the_Fermi_level_at_the_conduction_band_Å3": {"HSE06": 13.4, "DD-r²SCAN": 13.3, "r²SCAN": 11.2, "HSEsol": 12.7}, "slopes_of_the_formation_energy": {"meV_per_%_of_biaxial_strain": {"(0 0 1)": {"HSE06": -187, "DD-r²SCAN": -197, "r²SCAN": -155, "HSEsol": -190}}, "meV_per_%_of_strain_under_uniaxial_stress": {"[1 0 0], [1 1 0]": {"HSE06": -61, "DD-r²SCAN": -64, "r²SCAN": -44, "HSEsol": -60}, "[0 1 0]": {"HSE06": -68, "DD-r²SCAN": -71, "r²SCAN": -68, "HSEsol": -70}}}}, {"charge": 0, "net_spin_μB": 1, "structure_in_HSE06": {"point_group_within_0.04_Å": "m", "in_words": "One Li lies between the sites, with 3 N at 1.85 to 1.98 Å, 1 Li at 2.02 Å and 3 Ga at 2.47 to 2.57 Å. One Li lies between the sites, with 3 N at 1.97 to 2.04 Å, 1 Li at 2.02 Å, 2 Ga at 2.43 Å and 2 Ga at 2.62 Å. A site of Ga, which in the perfect crystal has 4 neighbours at a mean 1.95 Å, is empty, with 4 N at 1.97 to 2.23 Å from its middle. The largest moments, in μB, are 0.67 on N.", "nearest_atoms_Å": ["Li -0.43 0.25 -0.81", "Li 0.72 -0.41 0.72", "N -2.02 1.16 -0.61", "N -0.28 0.17 2.31", "N -0.24 -1.70 -0.54", "N 1.35 1.06 -0.53", "Ga 1.31 -2.67 0.03", "Ga 2.97 0.20 0.03", "Ga -1.96 1.13 -2.52", "Ga -0.28 -1.70 -2.48", "Ga 1.33 1.10 -2.48", "Ga -0.32 -1.76 2.72", "Ga 1.37 1.16 2.72"]}, "Bader_charges_and_volumes_in_HSE06": "Li +0.85 e and 2.7 Å³; Li +0.86 e and 2.9 Å³", "elastic_dipole_eV": {"HSE06": [9.2, 7.9, 4.3, 0.4, -0.8, -1.1], "DD-r²SCAN": [9.6, 8.4, 4.5, 0.5, -0.9, -1.0], "HSEsol": [9.3, 8.1, 4.1, 0.6, -1.0, -1.0]}, "relaxation_volume_Å3": {"HSE06": 5.7, "DD-r²SCAN": 5.7, "HSEsol": 5.5}, "slopes_of_the_formation_energy": {"meV_per_%_of_biaxial_strain": {"(0 0 1)": {"HSE06": -150, "DD-r²SCAN": -158, "HSEsol": -154}}, "meV_per_%_of_strain_under_uniaxial_stress": {"[1 0 0], [0 1 0]": {"HSE06": -59, "DD-r²SCAN": -61, "HSEsol": -59}, "[1 1 0]": {"HSE06": -34, "DD-r²SCAN": -37, "HSEsol": -36}}}}, {"charge": -1, "net_spin_μB": 0, "structure_in_HSE06": {"point_group_within_0.1_Å": "m", "in_words": "One Li has 1 N at 1.83 Å, 1 Li at 1.91 Å and 2 N at 2.07 Å, and lies 0.35 Å from a site of Ga, which in the perfect crystal has 4 neighbours at a mean 1.95 Å. One Li lies between the sites, with 1 N at 1.89 Å, 1 Li at 1.91 Å, 2 N at 2.12 Å, 2 Ga at 2.33 Å and 2 Ga at 2.54 Å.", "nearest_atoms_Å": ["Li -0.72 0.41 -0.47", "Li 0.72 -0.41 0.47", "N -2.25 1.30 -0.95", "N -0.47 0.27 1.78", "N -0.43 -1.60 -0.86", "N 1.17 1.17 -0.86", "Ga 1.11 -2.58 -0.31", "Ga 2.79 0.33 -0.31", "Ga -0.52 -1.55 2.38", "Ga 1.08 1.22 2.38"]}, "Bader_charges_and_volumes_in_HSE06": "Li +0.86 e and 2.9 Å³; Li +0.86 e and 2.7 Å³", "elastic_dipole_eV": {"HSE06": [5.8, 4.3, 4.6, 0.3, -0.6, -1.2], "DD-r²SCAN": [5.9, 4.5, 4.7, 0.4, -0.7, -1.2], "r²SCAN": [5.4, 4.0, 4.4, 0.4, -0.7, -1.2], "HSEsol": [5.7, 4.3, 4.5, 0.4, -0.7, -1.2]}, "relaxation_volume_Å3": {"HSE06": 3.9, "DD-r²SCAN": 3.9, "r²SCAN": 3.8, "HSEsol": 3.7}, "relaxation_volume_with_the_Fermi_level_at_the_conduction_band_Å3": {"HSE06": -2.2, "DD-r²SCAN": -2.2, "r²SCAN": -1.9, "HSEsol": -2.2}, "slopes_of_the_formation_energy": {"meV_per_%_of_biaxial_strain": {"(0 0 1)": {"HSE06": -79, "DD-r²SCAN": -81, "r²SCAN": -74, "HSEsol": -78}}, "meV_per_%_of_strain_under_uniaxial_stress": {"[1 0 0], [0 1 0]": {"HSE06": -36, "DD-r²SCAN": -37, "r²SCAN": -34, "HSEsol": -35}, "[1 1 0]": {"HSE06": -8, "DD-r²SCAN": -9, "r²SCAN": -6, "HSEsol": -8}}}}], "levels": [{"transition": "(+1/0)", "above_the_valence_band_eV": {"HSE06": 0.26, "DD-r²SCAN": 0.52, "HSEsol": 0.2}, "growth_of_its_distance_from_the_valence_band_meV_per_GPa": {"HSE06": -9, "DD-r²SCAN": -9, "HSEsol": -9}, "growth_of_its_distance_from_the_conduction_band_meV_per_GPa": {"HSE06": 48, "DD-r²SCAN": 47, "HSEsol": 45}}, {"transition": "(0/-1)", "above_the_valence_band_eV": {"HSE06": 0.6, "DD-r²SCAN": 0.86, "HSEsol": 0.53}, "growth_of_its_distance_from_the_valence_band_meV_per_GPa": {"HSE06": -11, "DD-r²SCAN": -12, "HSEsol": -11}, "growth_of_its_distance_from_the_conduction_band_meV_per_GPa": {"HSE06": 50, "DD-r²SCAN": 49, "HSEsol": 48}}], "agreement_of_the_methods": "Each of the defect's volumes and slopes has 3 to 4 methods. Of the 18 that aren't close to zero, they agree on every sign, and their range is a median 7% of the largest size. They agree on the order of the charges' volumes.", "series_in_HSE06": {"hydrostatic_pressure": {"volume_change_%": [-1.5, 0.0, 1.5], "pressure_GPa": [3.09, 0.0, -2.88], "band_gap_eV": [3.341, 3.225, 3.11], "charge_+1": {"change_in_formation_energy_meV": [131, 0, -135], "the_same_at_the_conduction_band_meV": [247, 0, -250], "mean_distance_from_Li_to_its_4_nearest_N_Å": [2.001, 2.013, 2.026], "mean_distance_from_Li_to_its_3_nearest_N_Å": [2.001, 2.014, 2.027]}, "charge_0": {"change_in_formation_energy_meV": [104, 0, -109], "mean_distance_from_Li_to_its_3_nearest_N_Å": [1.962, 1.976, 1.991]}, "charge_-1": {"change_in_formation_energy_meV": [70, 0, -77], "mean_distance_from_Li_to_its_1_nearest_N_Å": [1.825, 1.835, 1.843], "mean_distance_from_Li_to_its_3_nearest_N_Å": [2.029, 2.042, 2.055]}, "(+1/0)_above_the_valence_band_eV": [0.236, 0.263, 0.289], "(0/-1)_above_the_valence_band_eV": [0.57, 0.604, 0.636]}, "biaxial_strain_on_(0 0 1)": {"strain_%": [-2.0, -1.0, 0.0, 1.0, 2.0], "stress_GPa": [-9.77, -4.71, 0.0, 4.37, 8.4], "volume_change_per_unit_strain": 1.52, "band_gap_eV": [3.321, 3.282, 3.225, 3.094, 2.944], "rise_of_the_valence_top_beyond_its_mean_slope_meV": [15, 4, 0, 62, 137], "charge_+1": {"change_in_formation_energy_meV": [358, 183, 0, -130, -260], "the_same_at_the_conduction_band_meV": [454, 240, 0, -261, -541], "mean_distance_from_Li_to_its_4_nearest_N_Å": [1.974, 1.993, 2.013, 2.034, 2.055], "mean_distance_from_Li_to_its_3_nearest_N_Å": [1.99, 2.001, 2.014, 2.028, 2.042]}, "charge_0": {"change_in_formation_energy_meV": [282, 146, 0, -154, -317], "mean_distance_from_Li_to_its_3_nearest_N_Å": [1.934, 1.956, 1.976, 1.997, 2.018]}, "charge_-1": {"change_in_formation_energy_meV": [123, 70, 0, -146, -316], "mean_distance_from_Li_to_its_1_nearest_N_Å": [1.809, 1.822, 1.835, 1.847, 1.859], "mean_distance_from_Li_to_its_3_nearest_N_Å": [2.039, 2.04, 2.042, 2.046, 2.05]}, "(+1/0)_above_the_valence_band_eV": [0.187, 0.226, 0.263, 0.239, 0.207], "(0/-1)_above_the_valence_band_eV": [0.445, 0.529, 0.604, 0.612, 0.604]}, "uniaxial_stress_along_[1 0 0]_unless_another_is_named": {"strain_%": [-1.0, 0.0, 1.0], "stress_GPa": [-3.15, 0.0, 3.02], "volume_change_per_unit_strain": 0.52, "band_gap_eV": [3.206, 3.225, 3.166], "rise_of_the_valence_top_beyond_its_mean_slope_meV": [39, 0, 36], "charge_+1": {"direction": ["[1 0 0]", null, "[0 1 0]"], "change_in_formation_energy_meV": [93, 0, -34], "the_same_at_the_conduction_band_meV": [74, 0, -93], "mean_distance_from_Li_to_its_4_nearest_N_Å": [2.005, 2.013, 2.018], "mean_distance_from_Li_to_its_3_nearest_N_Å": [2.013, 2.014, 2.026]}, "charge_0": {"direction": ["[1 1 0]", null, "[1 0 0]"], "change_in_formation_energy_meV": [32, 0, -61], "mean_distance_from_Li_to_its_3_nearest_N_Å": [1.966, 1.976, 1.982]}, "charge_-1": {"direction": ["[1 1 0]", null, "[1 0 0]"], "change_in_formation_energy_meV": [-33, 0, -74], "mean_distance_from_Li_to_its_1_nearest_N_Å": [1.832, 1.835, 1.839], "mean_distance_from_Li_to_its_3_nearest_N_Å": [2.033, 2.042, 2.039]}, "(+1/0)_above_the_valence_band_eV": [0.202, 0.263, 0.236], "(0/-1)_above_the_valence_band_eV": [0.539, 0.604, 0.591]}}, "run_times": ["HSE06 relaxation and search for lower states of the perfect supercell, in the DFT code (300 atoms): 44 s on one H100.", "HSE06 relaxation and search for lower states, in the DFT code, 3 runs (301 atoms): 48 to 57 s each on one H100.", "HSE06 relaxations and searches for lower states under strain of the perfect supercell, in the DFT code, 5 runs (300 atoms): 83 to 145 s each on one H200.", "HSE06 relaxations and searches for lower states under strain, in the DFT code, 3 runs (301 atoms): 334 to 345 s each on one H100.", "DD-r²SCAN relaxation and search for lower states of the perfect supercell, in the DFT code (300 atoms): 58 s on one H200.", "DD-r²SCAN relaxation and search for lower states, in the DFT code, 3 runs (301 atoms): 66 to 75 s each on one H100.", "r²SCAN relaxation and search for lower states of the perfect supercell, in the DFT code (300 atoms): 103 s on 32 vCPUs (AMD EPYC).", "r²SCAN relaxation and search for lower states, in the DFT code, 3 runs (301 atoms): 148 to 485 s each on 32 vCPUs (AMD EPYC 9755).", "HSEsol relaxation and search for lower states of the perfect supercell, in the DFT code (300 atoms): 53 s on one H200.", "HSEsol relaxation and search for lower states, in the DFT code, 3 runs (301 atoms): 63 to 105 s each on one H100."]}